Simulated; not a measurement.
{"formula": "Cm3P2S", "space_group": "Immm", "property": "magnetic ground state among collinear orders", "method": {"name": "r²SCAN", "program": "dft", "known_error": "On compounds of Ce, Yb and the actinides in our tests, it told rightly whether a magnet has a net moment or is an antiferromagnet in 29 of 41, and gave moments to 30 of 43 that have no magnetic order."}, "notes": ["The moments are spins alone, and a site's is that within a sphere whose radius is about 0.4 of its atom's shortest bond.", "A label such as Cm1 counts that element's sites, in the structure's order.", "The values with spin–orbit coupling rest on a further run, with no atom moved and the spins started along c. All the others leave it out.", "Nearly all the compounds of Cm from which the hull is built are copies of like elements' compounds, so a missing competing phase is likelier than usual.", "r²SCAN can choose the wrong magnetic order in a metal."], "caution": "Some of these results are doubtful; see the notes after them.", "values": {"magnetic_order": "antiferromagnetic", "kind_of_order_is_decided_in_this_method": true, "net_moment_μB_per_formula_unit": 0.0, "site_moments_μB": {"Cm1": [6.74, -6.74], "Cm2": [6.73, -6.73], "P": [0.07, -0.07]}, "with_spin_orbit": {"sizes_of_spin_moments_μB": {"Cm": 6.56}}, "without_it_on_the_same_k_points": {"sizes_of_spin_moments_μB": {"Cm": 6.74}}, "list_of_orders": [{"order": "the ground state's order (spins opposed in half of the Cm2–Cm2 pairs at 4.01 Å, none of the Cm1–Cm2 pairs at 4.02 Å, none of the Cm1–Cm1 pairs at 4.06 Å, none of the Cm2–Cm2 pairs at 4.06 Å, all of the Cm1–Cm1 pairs at 5.73 Å and all of the Cm2–Cm2 pairs at 5.81 Å)", "energy_meV_per_magnetic_atom": -29}, {"order": "spins opposed in half of the Cm2–Cm2 pairs at 4.01 Å, all of the Cm1–Cm2 pairs at 4.02 Å, none of the Cm1–Cm1 pairs at 4.06 Å, none of the Cm2–Cm2 pairs at 4.06 Å, all of the Cm1–Cm1 pairs at 5.73 Å and all of the Cm2–Cm2 pairs at 5.81 Å", "energy_meV_per_magnetic_atom": -27}, {"order": "spins opposed in half of the Cm2–Cm2 pairs at 4.01 Å, none of the Cm1–Cm2 pairs at 4.02 Å, all of the Cm1–Cm1 pairs at 4.06 Å, all of the Cm2–Cm2 pairs at 4.06 Å, all of the Cm1–Cm1 pairs at 5.73 Å and all of the Cm2–Cm2 pairs at 5.81 Å", "energy_meV_per_magnetic_atom": -25}, {"order": "parallel spins", "energy_meV_per_magnetic_atom": 0}]}, "structure": {"cell": {"a": 4.059, "b": 5.739, "c": 12.172}, "sites": [["Cm", "2a", 0, 0, 0], ["Cm", "4i", 0, 0, 0.3295], ["P", "4j", 0.5, 0, 0.166], ["S", "2d", 0.5, 0, 0.5]], "relaxed_in": "r²SCAN", "starting_structure": "a guess, made by putting other elements into another crystal's structure, with its cell estimated from like compounds, by learned potentials and a fit to DFT's volumes"}, "ground_state": {"method": "r²SCAN", "program": "dft", "energy_above_hull_meV_per_atom": 0}, "notes_on_the_results": {"notes": ["By their coarse meshes of k-points, the list's energies can be several meV off.", "An estimate puts this formula's other structure higher. It rests on a stored DFT result in the DFT code's r²SCAN+rVV10, shifted by a fit to the scale of the DFT code's r²SCAN. Only the shift depends on a structure that a learned potential relaxed.", "Spins are opposed in half of the Cm2–Cm2 pairs at 4.01 Å and in none of the Cm1–Cm1 pairs at 4.06 Å. The spins form (011) layers 1.8 Å apart, three up and three down. The pairs that S bridges at over 140° are Cm–S–Cm at 5.74 Å (180°) and 5.81 Å (180°), all opposed.", "This is the lowest state found from 11 collinear starts. The list's distances and energies, per Cm, are from rougher runs with fewer k-points, on the structure relaxed from parallel spins. With the two compared states relaxed and with the full k-points, this state lies 28 meV per Cm below parallel spins. The list leaves out further states, from −24 up."]}}